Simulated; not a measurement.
{"formula": "CdH2P2O7", "space_group": "C2/c", "property": "effective masses", "method": {"name": "r²SCAN without spin–orbit coupling or phonons, as the bare bands' conductivity masses, averaged over each edge's carriers at 300 K", "program": "The DFT code and BoltzTraP2 26.3.1", "known_error": "We have no test on bands as narrow as its holes', whose masses depend strongly on the functional, and whose real carriers often hop as small polarons, while in our tests the electrons' masses of 12 semiconductors were 8% off HSE06's."}, "notes": ["A carrier's mass is the harmonic mean over directions.", "The distance to the next band is the least at one k-point, among the states within 0.1 eV of the edge.", "The remaining notes are on the crystal's structure and ground state.", "The gap in r²SCAN is typically 20 to 30% too narrow, by our tests."], "structure": {"cell": {"a": 7.239, "b": 8.055, "c": 9.56, "beta": 100.89}, "sites": [["Cd", "4a", 0, 0, 0], ["H", "8f", 0.2083, 0.2922, 0.1481], ["P", "8f", 0.165, 0.3838, 0.6869], ["O", "4e", 0, 0.5261, 0.25], ["O", "8f", 0.0893, 0.2389, 0.599], ["O", "8f", 0.1885, 0.1732, 0.1767], ["O", "8f", 0.2453, 0.0224, 0.8823]], "relaxed_in": "r²SCAN", "starting_structure": "a guess, made by putting other elements into another crystal's structure, and relaxing or resizing it with learned potentials"}, "values": {"electron_mass_mₑ": 0.5, "electron_masses_by_direction_mₑ": {"at 20° from [10−1]": 0.48, "along b": 0.49, "at 4° from [101]": 0.54}, "electron_density_of_states_mass_mₑ": 0.5, "effective_density_of_conduction_states_at_300_K_per_cm3": 8.8e+18, "conduction_bottom_at": "Γ", "distance_to_the_next_conduction_band_eV": 1.52, "hole_mass_mₑ": 10, "hole_masses_by_direction_mₑ": {"along b": 7.6, "at 12° from a": 9.5, "at 12° from the normal to the ab plane": 19}, "hole_density_of_states_mass_mₑ": 11, "effective_density_of_valence_states_at_300_K_per_cm3": 9.1e+20, "valence_top_at": "Γ", "distance_to_the_next_valence_band_eV": 0.0}, "ground_state": {"method": "r²SCAN", "program": "dft", "energy_above_hull_meV_per_atom": 0, "magnetic_order": "none"}, "run_times": {"this_property": ["r²SCAN single point with band energies, 5 runs (24 atoms, 45 k-points): from 10 s (bands at 67 k-points) to 36 s (bands at 320 k-points) on 16 vCPUs (Intel Xeon), summing to 1.8 min.", "BoltzTraP2, band interpolation and Boltzmann transport (24 atoms, 9 bands, 484 irreducible k-points): 8 s on 4 vCPUs (AMD EPYC).", "Together these used 30 vCPU-minutes."]}}